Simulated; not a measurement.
{"property": "segregation of a dopant, solute or vacancy to a planar fault", "host": "GaP", "host_structure": "zinc-blende", "fault": "intrinsic stacking fault on (1 1 1)", "guest": "As on a site of Ga, neutral", "series": ["Guests on sites of Ga at the intrinsic stacking fault on (1 1 1) in zinc-blende GaP"], "definition": "A segregation energy is that of the cell with the guest at a site, less that with it at the reference, 12.2 Å from the fault's middle. A negative one means that the fault binds the guest. The record is for this charge alone, which needn't be the stable one.", "method": "r²SCAN in VASP 6.6.1, with plane waves and PAW, in a fixed periodic cell of 192 sites, in which the faults lie 25 Å apart and the guest 13.4 Å from its images. The learned potential PET-MAD, which knows no charge, relaxed 24 starts, with the guest or its neighbours pushed off each site. r²SCAN relaxed every atom, from each ideal site, and from six pushes of the guest or a neighbour, shaken and without symmetry. It took the PAW files P, Ga and As, and our own optimiser moved the atoms. Any Bader charges are critic2's, on VASP's grid, and any moments are within the PAW spheres. The plane waves had a cutoff of 350 eV, with Gaussian smearing of 0.01 eV, and energies are taken to zero width. The k-mesh was 2×2×1, shifted off Γ. Each final structure was run with and without spin, unless it had closed shells and a gap of over 0.4 eV, and the lower state kept. HSE06 and PBEsol repeated the main sites as single points on r²SCAN's structures, at 350 and 350 eV. The structures were scaled by 1.001 for PBEsol, which brings the pure host to that functional's own volume. HSE06 began from r²SCAN's spin, at the one k-point (¼, ¼, ¼) and with a coarser grid for the orbitals, and its energies add r²SCAN's change from those to its own mesh and grid. There is no spin–orbit coupling, and no vibration or temperature. Neighbours are listed out to 2.89 Å, or to 1.22 times the nearest one's distance if that is more. The clean fault's and the perfect crystal's values are from smaller cells, with their own meshes and cutoffs.", "known_errors": "No segregation energy has been checked against a measurement. Wider or longer cells moved ten guests' energies by 0.003 eV (3%) on average, and at most by 0.019. A search with about three times the starts, and harder shakes, changed one of 32 cases drawn at random by over 0.01 eV: an interstitial H, by 0.08. None of those guests had a lone pair. Any checks and tests that are quoted were made in another program, our DFT code, on like cells. On 33 cases in semiconductors, the two programs' segregation energies differed on average by 0.005 eV (2%) in r²SCAN and 0.004 (2%) in HSE06, and at most by 0.04 of 1.5 eV.", "segregation_energy_on_the_site_nearest_the_fault's_middle_eV": {"r2SCAN": -0.196, "HSE06": -0.183, "PBEsol": -0.195}, "agreement": "The methods agree on the sign. They span 0.013, or 7% of their mean size.", "sites": [{"height_ang": 0.4, "segregation_energy_eV": {"r2SCAN": -0.196, "HSE06": -0.183, "PBEsol": -0.195}, "r2SCAN": {"without_the_guest": {"stacking": "hexagonal", "neighbours_ang": "3 P at 2.369, 1 P at 2.377"}, "neighbours_ang": "3 P at 2.508, 1 P at 2.515", "move_off_the_site_ang": 0.02, "bader_charge_e": 0.4, "gap_on_a_mesh_that_misses_the_band_edges_eV": 1.07}}, {"height_ang": -2.78, "segregation_energy_eV": {"r2SCAN": -0.04, "HSE06": -0.041, "PBEsol": -0.039}, "r2SCAN": {"without_the_guest": {"stacking": "hexagonal", "neighbours_ang": "3 P at 2.369, 1 P at 2.377"}, "neighbours_ang": "2 P at 2.502, 1 P at 2.506, 1 P at 2.533", "move_off_the_site_ang": 0.0, "bader_charge_e": 0.4, "gap_on_a_mesh_that_misses_the_band_edges_eV": 0.98}}, {"height_ang": 3.57, "segregation_energy_eV": {"r2SCAN": -0.124}, "r2SCAN": {"without_the_guest": {"stacking": "cubic", "neighbours_ang": "4 P at 2.368"}, "neighbours_ang": "1 P at 2.488, 2 P at 2.514, 1 P at 2.518", "move_off_the_site_ang": 0.03, "bader_charge_e": 0.4, "gap_on_a_mesh_that_misses_the_band_edges_eV": 1.08}}, {"height_ang": -5.94, "segregation_energy_eV": {"r2SCAN": 0.005}, "r2SCAN": {"without_the_guest": {"stacking": "cubic", "neighbours_ang": "4 P at 2.367"}, "neighbours_ang": "2 P at 2.506, 2 P at 2.511", "move_off_the_site_ang": 0.0, "bader_charge_e": 0.4, "gap_on_a_mesh_that_misses_the_band_edges_eV": 0.99}}, {"height_ang": 9.88, "segregation_energy_eV": {"r2SCAN": -0.004}, "r2SCAN": {"without_the_guest": {"stacking": "cubic", "neighbours_ang": "4 P at 2.367"}, "neighbours_ang": "3 P at 2.505, 1 P at 2.523", "move_off_the_site_ang": 0.01, "bader_charge_e": 0.4, "gap_on_a_mesh_that_misses_the_band_edges_eV": 0.99}}, {"height_ang": -12.25, "role": "the reference", "stands_at_eV": 0.0, "r2SCAN": {"without_the_guest": {"stacking": "cubic", "neighbours_ang": "4 P at 2.367"}, "neighbours_ang": "3 P at 2.505, 1 P at 2.524", "move_off_the_site_ang": 0.01, "bader_charge_e": 0.4, "gap_on_a_mesh_that_misses_the_band_edges_eV": 1.0}}], "change_in_the_fault's_energy_for_each_percent_of_those_sites_mJ_per_m2": {"about": "It's an estimate for dilute guests spread at random, with no segregation. One part sums the energies on the 4 atomic planes of Ga nearest the fault, and is uncertain by about 0.2, from the reference alone. The other is from the fault's own stress, as each per cent changes the lattice by +0.073%, taken as alike along all axes.", "r2SCAN": -3.8, "its_parts": {"from_the_sites": -4.4, "from_the_lattice": 0.6}}, "relaxation_volume_at_the_reference_from_the_cell's_pressure_r2SCAN_ang3": 8.9, "clean_fault_r2SCAN": {"energy_mJ_per_m2": 45.1, "expansion_along_the_normal_ang": 0.031, "volume_for_each_site_ang3": 20.44}, "perfect_crystal_r2SCAN": {"space_group": "F-43m (216)", "unstrained_cell_to_which_the_indices_refer": {"a_ang": 5.466, "b_ang": 5.466, "c_ang": 5.466, "alpha": 90.0, "beta": 90.0, "gamma": 90.0}, "bulk_modulus_at_fixed_shape_and_sites_GPa": 91, "unstrained_gap_on_its_own_denser_mesh_eV": 1.9}, "structures_r2SCAN": {"about": "The atoms are those nearest the guest, in Å from it, with z along the fault's normal.", "cell_ang": [[11.596, -6.695, 0.0], [0.0, 13.39, 0.0], [0.0, 0.0, 25.28]], "at_a_height_of_0.4_ang": ["As 0.000 0.000 0.000", "P -0.003 2.371 -0.816", "P 2.053 -1.188 -0.817", "P -2.055 -1.186 -0.816", "P -0.002 0.000 2.515", "Ga -1.956 -1.128 -3.174", "Ga -0.001 2.257 -3.176", "Ga 1.954 -1.129 -3.176", "Ga 1.951 3.376 0.028", "Ga 3.900 0.003 0.028", "Ga 1.947 -3.382 0.028", "Ga -1.950 -3.381 0.028", "Ga -1.956 3.377 0.028", "Ga -3.904 0.004 0.029", "Ga 1.950 -1.128 3.206", "Ga -0.003 2.254 3.206", "Ga -1.954 -1.128 3.206", "P -0.001 0.000 -3.924"], "at_the_reference": ["As 0.000 0.000 0.000", "P -2.039 1.178 -0.849", "P 2.040 1.180 -0.850", "P -0.001 -2.358 -0.852", "P 0.000 0.003 2.524", "Ga 3.892 -0.004 -0.005", "Ga 1.942 3.374 -0.005", "Ga 1.949 -3.370 -0.006", "Ga -3.893 -0.004 -0.005", "Ga -1.951 -3.370 -0.006", "Ga -1.943 3.374 -0.005", "Ga -1.952 -1.126 3.181", "Ga 1.953 -1.126 3.182", "Ga 0.000 2.258 3.183", "Ga 1.945 1.124 -3.200", "Ga -1.947 1.123 -3.200", "Ga -0.001 -2.248 -3.202"]}, "run_times": ["r²SCAN relaxation of the perfect crystal, in VASP (2 atoms): 101 s on 16 vCPUs (AMD EPYC).", "r²SCAN relaxation of a fault, with single points of it and of the perfect crystal, in VASP (16 atoms): 379 s on 32 vCPUs (AMD EPYC).", "a search of a guest's sites and forms on the learned potential PET-MAD (192 atoms): 65 s on 16 vCPUs (Intel Xeon).", "r²SCAN runs of the wide cell without a guest, in VASP, 2 runs (192 atoms): 530 to 2,044 s each on 32 vCPUs (AMD EPYC).", "r²SCAN relaxation and single point of a guest at one site, in VASP, 42 runs (192 atoms): 1,389 to 4,494 s each on 32 vCPUs (AMD EPYC, Intel Xeon).", "HSE06 single points on r²SCAN's structures, in VASP, 3 runs (192 atoms): 1,767 to 2,071 s each on 32 vCPUs (AMD EPYC).", "PBEsol search for the perfect crystal's volume, in VASP (2 atoms): 11 s on 16 vCPUs (AMD EPYC).", "PBEsol single points on r²SCAN's structures, in VASP, 3 runs (192 atoms): 218 to 259 s each on 32 vCPUs (AMD EPYC)."]}